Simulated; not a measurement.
{"formula": "Ag3AsO4", "space_group": "C2/c", "property": "Seebeck coefficient against doping and temperature", "of": {"carriers": "holes"}, "method": {"name": "Boltzmann equation at a constant relaxation time, on HSE06's bands with spin–orbit coupling, as our own script fitted them to its levels and r²SCAN's", "program": "The DFT code and BoltzTraP2 26.3.1", "known_error": "In our tests on 16 doped crystals with gaps under 1 eV in r²SCAN, it missed 66 measured coefficients by 20 μV/K in the median, and nine in ten by under 70. Our checks add no k-points between the lines that a note describes, so a value can occasionally be off by several times what they show, above all where many bands cross near an edge, as in a supercell."}, "notes": ["Each mass is that of one parabolic band with as many holes and the same conductivity or Seebeck coefficient.", "The values without an axis are for grains of all orientations side by side. In so low a symmetry the axes are the conductivity's principal ones, which are found anew at each doping and temperature.", "While one sign of carrier conducts, the coefficient depends on how the relaxation time changes with energy, and not on its length. The second set of values has scattering in proportion to the density of states, which in doped crystals missed measurements by more, nearly always falling short, and sometimes had the wrong sign.", "The highest power factor is sought among the dopings of 10¹⁷ to 10²¹ per cm³ that give the coefficient the carriers' own sign, and leave the Fermi level within 0.5 eV of the gap.", "Doping only moves the Fermi level in the static crystal's bands, which is crude at 10²¹ per cm³. Phonon drag and polarons are left out, and whether the crystal can be so doped or so heated isn't calculated.", "The remaining notes are on the crystal's structure and ground state.", "r²SCAN puts Cu's and Ag's filled d levels too high, so such a compound's gap is typically 0.8 to 1.5 eV too narrow, and can close."], "caution": "Some of these results are doubtful; see the notes after them.", "values": {"net_doping_per_cm3": [1e+18, 1e+19, 1e+20, 1e+21], "seebeck_coefficient_microvolt_per_K": {"300 K": [625, 428, 237, 83], "600 K": [712, 514, 317, 130], "900 K": [729, 556, 359, 166]}, "seebeck_coefficient_with_scattering_by_density_of_states_microvolt_per_K": {"300 K": [564, 367, 178, 43], "600 K": [655, 456, 261, 83], "900 K": [358, 502, 309, 120]}, "seebeck_coefficient_by_axis_microvolt_per_K": {"best conducting": {"300 K": [626, 428, 238, 84], "600 K": [712, 514, 318, 130], "900 K": [728, 557, 359, 166]}, "second": {"300 K": [630, 432, 242, 88], "600 K": [716, 518, 321, 132], "900 K": [730, 558, 360, 165]}, "third": {"300 K": [617, 420, 228, 76], "600 K": [705, 507, 311, 128], "900 K": [727, 554, 356, 166]}}, "conductivity_over_relaxation_time_1e18_per_ohm_m_s": {"300 K": [0.015, 0.15, 1.5, 13], "600 K": [0.012, 0.12, 1.2, 10], "900 K": [0.0097, 0.096, 0.94, 8.2]}, "conductivity_over_relaxation_time_by_axis_1e18_per_ohm_m_s": {"best conducting": {"300 K": [0.022, 0.22, 2.1, 18], "600 K": [0.017, 0.17, 1.7, 15], "900 K": [0.014, 0.14, 1.3, 12]}, "second": {"300 K": [0.014, 0.14, 1.4, 12], "600 K": [0.012, 0.12, 1.1, 9.9], "900 K": [0.0092, 0.091, 0.9, 7.8]}, "third": {"300 K": [0.011, 0.11, 1.0, 7.8], "600 K": [0.008, 0.08, 0.78, 6.4], "900 K": [0.0061, 0.06, 0.59, 5.1]}}, "undoped_seebeck_coefficient_microvolt_per_K": {"600 K": -741, "900 K": -554}, "undoped_seebeck_coefficient_with_scattering_by_density_of_states_microvolt_per_K": {"600 K": -1088, "900 K": -737}, "undoped_seebeck_coefficient_by_axis_microvolt_per_K": {"best conducting": {"600 K": -754, "900 K": -557}, "second": {"600 K": -736, "900 K": -551}, "third": {"600 K": -718, "900 K": -550}}, "undoped_conductivity_over_relaxation_time_1e18_per_ohm_m_s": {"600 K": 2.9e-05, "900 K": 0.0034}, "undoped_conductivity_over_relaxation_time_by_axis_1e18_per_ohm_m_s": {"best conducting": {"600 K": 4.3e-05, "900 K": 0.0049}, "second": {"600 K": 2.7e-05, "900 K": 0.0032}, "third": {"600 K": 1.8e-05, "900 K": 0.0021}}, "undoped_carriers_of_each_sign_per_cm3": {"600 K": 390000000000000.0, "900 K": 4.8e+16}, "fermi_level_below_the_valence_band_top_eV": {"300 K": [-0.12, -0.06, 0.0, 0.11], "600 K": [-0.31, -0.19, -0.07, 0.08], "900 K": [-0.52, -0.34, -0.16, 0.04]}, "conductivity_mass_in_electron_masses": {"300 K": [1.8, 1.8, 1.9, 2.2], "600 K": [2.3, 2.3, 2.3, 2.7], "900 K": [2.9, 2.9, 3.0, 3.4]}, "seebeck_mass_in_electron_masses": {"300 K": [2.8, 2.8, 2.8, 2.9], "600 K": [2.7, 2.7, 2.7, 2.5], "900 K": [2.5, 2.5, 2.5, 2.4]}, "highest_power_factor_over_relaxation_time_1e10_W_per_m_K2_s": {"300 K": 11, "600 K": 19, "900 K": 23}, "doping_at_that_power_factor_per_cm3": {"300 K": 4e+20, "600 K": 6e+20, "900 K": 8e+20}, "seebeck_coefficient_at_that_power_factor_microvolt_per_K": {"300 K": 138, "600 K": 175, "900 K": 184}, "gap_of_these_bands_eV": 1.28}, "structure": {"cell": {"a": 10.14, "b": 4.985, "c": 10.296, "beta": 115.47}, "sites": [["Ag", "4a", 0, 0, 0], ["Ag", "8f", 0.2348, 0.4473, 0.0924], ["As", "4e", 0, 0.5202, 0.25], ["O", "8f", 0.0897, 0.3252, 0.3973], ["O", "8f", 0.1214, 0.2841, 0.7195]], "relaxed_in": "r²SCAN", "starting_structure": "a guess, made by putting other elements into another crystal's structure, and relaxing or resizing it with learned potentials"}, "ground_state": {"method": "r²SCAN", "program": "dft", "energy_above_hull_meV_per_atom": 0, "magnetic_order": "none"}, "notes_on_the_results": {"notes": ["The bands are r²SCAN's, corrected by a fit to HSE06's own levels at 39 k-points. Near the edges the fit misses a point that is left out of it by about 4 meV, on average.", "The bands have a gap of 1.28 eV, against a gap of 0.37 eV in r²SCAN with spin–orbit coupling.", "Within 0.3 eV of their top, the valence bands have maxima at a point near k = (0, 0.6, 0) (2 valleys). Here k is in the reciprocal axes of the conventional cell. Valleys with a barrier of under 15 meV between them count as one. Where two bands cross, the interpolation can make the crossing look like a valley.", "The sums count the calculated bands' states within 1.2 eV of the band edges, with BoltzTraP2's limit on the Fermi function's argument (fd._FD_XMAX) set to 60. For the second set, our script finds the mean squared velocity at each energy in bins of 0.005 meV, on up to eight randomly shifted k-meshes.", "BoltzTraP2 interpolated the bands from 862 k-points that symmetry leaves distinct, and misses further points near the edges by about 1 meV. The crystal's lattice planes lie up to 9.3 Å apart, so each k-point near a band edge was put on a line of 12 across the zone, at right angles to those planes. As a check, the sums were repeated with lines of half as many, and with a Fourier series that is smoother from one line to the next, each time with other random shifts. That changes the given tables of Seebeck coefficients and conductivities by 3% or less, with a coefficient's size taken as at least 86 μV/K and at most 500.", "The undoped crystal's own electrons and holes change the coefficient by 10 μV/K or more up to 10¹⁸ per cm³ at 900 K, and the second set's often at heavier doping and lower temperature too. Those values hang on the gap, and on giving electrons and holes the same relaxation time.", "The undoped values hang on the gap, and the coefficient above all on the assumption that electrons and holes have the same relaxation time. At 600 and 900 K they hold only for a perfect crystal, since a real one's defects can outnumber so few carriers. At 300 K so few carriers cross the gap that they aren't given."]}, "run_times": {"this_property": ["r²SCAN+SOC single point with band energies, 6 runs (16 atoms, 100 k-points): from 18 s (bands at 9 k-points) to 37 s (bands at 57 k-points) on 16 vCPUs (AMD EPYC), summing to 3.2 min.", "Gaussian-process model of a hybrid's correction to the bands, 3 runs: 1 to 2 s each on 4 vCPUs (AMD EPYC), summing to 5 s.", "HSE06+SOC single point with band energies, 5 runs (16 atoms, 25 k-points, bands at 6 k-points, light settings): 51 to 65 s each on 32 vCPUs (AMD EPYC), summing to 4.9 min.", "r²SCAN+SOC single point with band energies, 8 runs (16 atoms, 100 k-points, bands at 77 k-points): 47 s to 3.0 min each on 16 vCPUs (Intel Xeon), summing to 14 min.", "BoltzTraP2, band interpolation and Boltzmann transport, 3 runs (16 atoms, 8 bands): from 16 s to 28 s (both of those: 862 irreducible k-points) on 4 vCPUs (Intel Xeon), summing to 71 s.", "BoltzTraP2, band interpolation and search for valleys (16 atoms, 8 bands, 252 irreducible k-points): 3 s on 4 vCPUs (Intel Xeon).", "Together these used 7.3 vCPU-hours."]}}